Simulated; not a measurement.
{"series": "Adsorption of MeCHO on Si(100)", "what_changes": "how the surface is ended", "about": "These values are gathered from the members' own records, and the series may have further members that aren't given here. A pair of members is compared in the methods that have both. The methods disagree on it if two put it in opposite orders, each by more than any stated margin, and it's otherwise too close to tell if one is within that margin. Signs are counted likewise. A percentage is null where the mean size is within the margin. Agreement between methods doesn't show that they're right.", "quantities": [{"quantity": "adsorption energy, in eV", "methods_and_checks": ["Plane-wave PAW DFT, with one adsorbate in a periodic slab's cell. A learned potential proposed the poses, r²SCAN+rVV10 relaxed the best, and the other functionals took its lowest structure, which they relaxed again on metals and left as it was elsewhere, so another form may be lower in them. Each value is for the lowest structure found in which the adsorbate stays whole, counted from the clean slab and the free adsorbate, and is negative for binding. A member that reacted in every start, or in effect in its lowest structure, is missing. Reactions weren't searched for and no barrier was calculated, so a member with no remark on a lower product may be only metastable too. Members can also differ in their cell, as each one's coverage shows, and unlike surfaces in their slab's thickness and in how fully they're ended."], "members": [{"member": "Si(100)-(2×1), with one Cl on each dimer atom", "note": "0.8 per nm²; no bond to the surface; the search also met a lower product of a reaction, at -1.10 eV in r²SCAN+rVV10; its class is unchecked against measurements", "r²SCAN+rVV10": -0.22, "rev-vdW-DF2": -0.19, "RPBE-D3": -0.19, "HSE06-D3": -0.22, "ωB97M-V": -0.23}, {"member": "Si(100)-(2×1), with one H on each dimer atom", "note": "0.8 per nm²; no bond to the surface; the search also met a lower product of a reaction, at -1.84 eV in r²SCAN+rVV10; its class is unchecked against measurements", "r²SCAN+rVV10": -0.31, "rev-vdW-DF2": -0.28, "RPBE-D3": -0.22, "HSE06-D3": -0.31, "ωB97M-V": -0.38}, {"member": "Si(100)-(2×1), with one OH and one H on each dimer, and every OH on the same side of the row", "note": "0.8 per nm²; hydrogen-bonded; counted from a metastable form of the clean slab; the search also met a lower product of a reaction, at -1.79 eV in r²SCAN+rVV10; its class is unchecked against measurements", "r²SCAN+rVV10": -0.6, "rev-vdW-DF2": -0.57, "RPBE-D3": -0.51, "HSE06-D3": -0.59, "ωB97M-V": -0.58}], "agreement": {"margin": 0.05, "all methods": {"on_each_member's_sign": {"agree": 3, "disagree": 0}, "on_each_pair's_order": {"agree": 2, "disagree": 0, "too_close_to_tell": 1}}, "rev-vdW-DF2 against r²SCAN+rVV10": {"on_each_member's_sign": {"agree": 3, "disagree": 0}, "on_each_pair's_order": {"agree": 3, "disagree": 0}, "mean_difference": 0.03, "mean_absolute_difference_as_percent_of_the_mean_size": 8.0, "mean_absolute_difference_in_changes_between_members_as_percent_of_their_mean_size": 0.0}, "RPBE-D3 against r²SCAN+rVV10": {"on_each_member's_sign": {"agree": 3, "disagree": 0}, "on_each_pair's_order": {"agree": 2, "disagree": 0, "too_close_to_tell": 1}, "mean_difference": 0.07, "mean_absolute_difference_as_percent_of_the_mean_size": 18.6, "mean_absolute_difference_in_changes_between_members_as_percent_of_their_mean_size": 15.8}, "HSE06-D3 against r²SCAN+rVV10": {"on_each_member's_sign": {"agree": 3, "disagree": 0}, "on_each_pair's_order": {"agree": 3, "disagree": 0}, "mean_difference": 0.00333, "mean_absolute_difference_as_percent_of_the_mean_size": 0.9, "mean_absolute_difference_in_changes_between_members_as_percent_of_their_mean_size": 2.6}, "ωB97M-V against r²SCAN+rVV10": {"on_each_member's_sign": {"agree": 3, "disagree": 0}, "on_each_pair's_order": {"agree": 3, "disagree": 0}, "mean_difference": -0.02, "mean_absolute_difference_as_percent_of_the_mean_size": 8.8, "mean_absolute_difference_in_changes_between_members_as_percent_of_their_mean_size": 23.7}}}]}